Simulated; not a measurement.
{"material": "Cmc2₁ HfGeTe₄(010) on F-43m AlP(110)", "family": "junctions of semiconductors and insulators", "design": {"substrate": "AlP", "film": "HfGeTe4", "fit": 1}, "method": "One abrupt interface between two stoichiometric slabs in vacuum, at 0 K, with the film strained to the substrate. Indices are on the axes of each space group's standard setting. Each crystal was relaxed beforehand in r²SCAN+rVV10 in VASP. The learned potential PET-MAD ranked its faces and endings, and with D3 chose the arrangement, and but for magnetic metals and some other magnets set the film's thinning and inner displacements and each slab's far face, which DFT holds as they are. r²SCAN+rVV10 in our DFT code (PAW, 480 eV, dipole correction) relaxed up to 6 Å on each side of the interface, and the same atoms of each slab alone, for up to three pairs of endings. The values are those of the pair with the highest work of separation less the cost of its two cuts, which is the potential's less what the bare slabs gain in DFT. Band edges are those of the unstrained bulk crystals in HSE06, plus any spin–orbit shift from r²SCAN in VASP, lined up by the atoms' potentials in each slab's middle, and followed to the interface along any field there.", "check_against_measurements": {"summary": "The valence offsets were compared with published measurements on 103 pairs, whatever face was measured, and the conduction offsets on 40, many of them derived from measured gaps. They were 0.91 and 0.93 eV off (root mean square). Half of the valence offsets were within 0.38 eV, but 19 missed by over 1 eV, and the worst by 3.9 eV. Sorted afterwards, those with a face that is said to be made neutral by a partly filled plane, or with a warning of a field, did no better than predicting no change, and those with a gap of over 6 eV were about 1.2 eV off. The work and the dipole are unchecked. About a fifth of the library was added after this comparison: most of its magnets, ordered alloys and semimetals, every crystal of over 24 atoms, and those with Pr, Nd or a noble gas.", "properties": {"valence offset": {"bar": "missed, with a mean error in a change of 0.92 eV, against a bar of 0.35 and 1.76 for predicting no change", "least_change_taken_as_resolved": "0.95 eV"}, "conduction offset": {"bar": "missed, with a mean error in a change of 0.70 eV, against a bar of 0.35 and 1.42 for predicting no change", "least_change_taken_as_resolved": "0.95 eV"}}}, "known_limit": "Our DFT code often warns that a k-mesh, which is shifted off Γ, lacks the crystal's symmetry. For 107 bulk crystals with that warning, the HSE06 gaps were within 0.1 eV of VASP's. Its effect on the slabs is untested.", "warnings": ["Spin–orbit coupling may close or invert HfGeTe₄'s gap, which these edges don't allow for, so they may be out by a few tenths of an eV.", "Nothing tests how far the two crystals would react in time, or whether this interface could be grown. Other faces, endings or oxygen contents can give very different values."], "substrate": {"formula": "AlP", "space_group": "F-43m", "lattice_lengths_A": [5.464, 5.464, 5.464], "face": "(110)", "cells_in_the_ending": 1, "outer_planes_before_relaxing": "AlP, AlP at 1.9 Å", "on_the_relaxed_bare_face": "each element's outermost atom lies at a depth of 0.0 Å for P and 0.6 Å for Al", "hse06_gap_eV": 2.27, "r2scan_rvv10_gap_without_spin_orbit_coupling_eV": 1.86, "spin_orbit_coupling_included": false, "bare_ionisation_energy_eV": 6.29, "bare_electron_affinity_eV": 4.02}, "film": {"formula": "HfGeTe4", "space_group": "Cmc2_1", "lattice_lengths_A": [3.98, 16.195, 11.036], "face": "(010)", "cells_in_the_ending": 1, "outer_planes_before_relaxing": "Te, Te at 1.3 Å, Te at 1.6 Å, Hf at 2.2 Å", "on_the_relaxed_bare_face": "each element's outermost atom lies at a depth of 0.0 Å for Te, 2.2 Å for Hf and 3.4 Å for Ge", "note": "The lattice lengths are the unstrained crystal's, and the bare levels the strained film's.", "hse06_gap_eV": 0.65, "r2scan_rvv10_gap_without_spin_orbit_coupling_eV": 0.48, "spin_orbit_coupling_included": true, "bare_ionisation_energy_eV": 4.6, "bare_electron_affinity_eV": 3.95}, "fit": "1 cell of HfGeTe₄(010) on 2 of AlP(110), with [100] along [1-10], in 42.2 Å² and 76 atoms; the film is strained by −1.0% and −2.9% in the plane and +2.1% along its normal", "values": {"valence_offset_eV": 0.97, "conduction_offset_eV": -0.64, "work_of_separation_J_per_m2": 0.39, "shortest_distance_across_A": 2.92, "interface_dipole_eV": -0.71, "alignment": "straddling (type I), with the lower conduction edge in HfGeTe₄ and the higher valence edge in HfGeTe₄"}, "standard_errors": {}, "definitions": {"valence_offset_eV": "The film's valence edge less the substrate's.", "conduction_offset_eV": "The film's conduction edge less the substrate's.", "work_of_separation_J_per_m2": "The energy to part the interface into two relaxed slabs, with the film still strained.", "shortest_distance_across_A": "The shortest distance between an atom of the substrate and one of the film.", "interface_dipole_eV": "How far joining raises the film's levels against the substrate's, from where a common vacuum level puts them."}, "search": ["the learned potential PET-MAD, with D3's dispersion, relaxed 32 placings, and has a work of separation of 0.38 J/m² for this one", "AlP ends, before relaxing and in one cell of its face, in AlP, AlP at 1.9 Å", "HfGeTe₄ ends, before relaxing and in one cell of its face, in Te, Te at 1.3 Å, Te at 1.6 Å, Hf at 2.2 Å"], "other_endings": [], "bonding": "shortest distance across 2.92 Å (Te–Al, the film's atom first); contacts within 1.17 times their covalent radii and 0.7 Å of both atoms' shortest: Te–Al 2.4 per nm² at 2.92 Å", "structure": {"cell_A": [[3.863, 0.0, 0.0], [0.0, 10.927, 0.0], [0.0, 0.0, 57.6]], "symbols": "Al P Al P Al P Al P Al P Al P Al P Al P Al P Al P Al P Al P Al P Al P Al P Al P Al P Al P Al P Al P Te Te Te Hf Te Ge Ge Te Hf Te Te Te Te Te Te Hf Te Ge Ge Te Hf Te Te Te Te Te Te Hf Te Ge Ge Te Hf Te Te Te", "substrate_atoms": 40, "positions_from_the_learned_potential_A": [[1.93, 2.33, 7.55], [3.86, 1.22, 6.94], [3.86, 0.0, 8.96], [1.93, 4.1, 9.06], [1.93, 2.72, 10.99], [0.0, 1.34, 10.95], [0.0, 0.0, 12.9], [1.93, 4.1, 12.9], [1.93, 2.73, 14.83], [0.0, 1.37, 14.83], [0.0, 0.0, 16.76], [1.93, 4.1, 16.76], [1.93, 2.73, 18.7], [0.0, 1.37, 18.7], [0.0, 10.92, 20.6], [1.93, 4.08, 20.64], [1.93, 2.78, 22.65], [3.86, 1.4, 22.53], [3.86, 10.55, 24.01], [1.93, 3.95, 24.66], [1.93, 7.79, 7.55], [3.86, 6.69, 6.94], [3.86, 5.47, 8.96], [1.93, 9.56, 9.06], [1.93, 8.18, 10.99], [0.0, 6.81, 10.95], [0.0, 5.46, 12.9], [1.93, 9.56, 12.9], [1.93, 8.2, 14.83], [0.0, 6.83, 14.83], [0.0, 5.46, 16.76], [1.93, 9.56, 16.76], [1.93, 8.2, 18.7], [0.0, 6.83, 18.7], [0.0, 5.45, 20.61], [1.93, 9.54, 20.64], [1.93, 8.16, 22.59], [3.86, 6.8, 22.55], [3.86, 5.2, 24.3], [1.93, 9.43, 24.62], [1.94, 1.6, 50.66], [1.94, 10.09, 49.39], [0.0, 4.29, 49.05], [0.01, 1.24, 48.5], [0.0, 7.58, 47.34], [1.93, 4.68, 47.26], [0.0, 10.14, 46.56], [1.94, 2.11, 46.47], [1.94, 6.73, 45.31], [1.94, 9.74, 44.78], [0.01, 4.62, 44.47], [0.0, 7.01, 43.11], [0.01, 1.55, 42.46], [0.0, 10.09, 41.1], [1.94, 4.26, 40.79], [1.94, 1.26, 40.26], [1.94, 7.56, 39.07], [0.01, 4.66, 39.0], [1.93, 10.13, 38.3], [0.01, 2.1, 38.23], [0.01, 6.73, 37.04], [0.0, 9.74, 36.51], [1.94, 4.62, 36.2], [1.94, 7.01, 34.85], [1.94, 1.55, 34.19], [1.93, 10.09, 32.83], [0.01, 4.26, 32.52], [0.01, 1.25, 32.0], [0.01, 7.56, 30.82], [1.94, 4.68, 30.75], [0.01, 10.14, 30.05], [1.94, 2.11, 29.97], [1.94, 6.71, 28.8], [1.94, 9.74, 28.26], [0.01, 4.63, 28.01], [0.02, 6.98, 26.55]], "relaxed_positions_A": [[1.93, 2.33, 7.55], [3.86, 1.22, 6.94], [3.86, 0.0, 8.96], [1.93, 4.1, 9.06], [1.93, 2.72, 10.99], [0.0, 1.34, 10.95], [0.0, 0.0, 12.9], [1.93, 4.1, 12.9], [1.93, 2.73, 14.83], [0.0, 1.37, 14.83], [0.0, 0.0, 16.76], [1.93, 4.1, 16.76], [1.93, 2.73, 18.7], [0.0, 1.37, 18.7], [-0.0, 10.92, 20.61], [1.93, 4.08, 20.64], [1.93, 2.78, 22.65], [3.86, 1.39, 22.54], [3.86, 10.57, 24.04], [1.93, 3.95, 24.67], [1.93, 7.79, 7.55], [3.86, 6.69, 6.94], [3.86, 5.47, 8.96], [1.93, 9.56, 9.06], [1.93, 8.18, 10.99], [0.0, 6.81, 10.95], [0.0, 5.46, 12.9], [1.93, 9.56, 12.9], [1.93, 8.2, 14.83], [0.0, 6.83, 14.83], [0.0, 5.46, 16.76], [1.93, 9.56, 16.76], [1.93, 8.2, 18.7], [0.0, 6.83, 18.7], [-0.0, 5.45, 20.61], [1.93, 9.54, 20.64], [1.93, 8.17, 22.6], [3.86, 6.81, 22.56], [3.86, 5.19, 24.26], [1.93, 9.43, 24.63], [1.95, 1.62, 50.72], [1.94, 10.1, 49.45], [0.0, 4.3, 49.11], [0.01, 1.26, 48.56], [0.01, 7.6, 47.39], [1.93, 4.7, 47.32], [0.01, 10.16, 46.61], [1.94, 2.13, 46.53], [1.94, 6.74, 45.37], [1.94, 9.75, 44.83], [0.01, 4.64, 44.52], [0.01, 7.03, 43.17], [0.01, 1.56, 42.51], [0.0, 10.1, 41.16], [1.94, 4.28, 40.85], [1.94, 1.27, 40.32], [1.94, 7.58, 39.13], [0.01, 4.68, 39.06], [1.94, 10.14, 38.36], [0.01, 2.11, 38.29], [0.01, 6.74, 37.1], [0.01, 9.75, 36.57], [1.94, 4.64, 36.26], [1.94, 7.03, 34.9], [1.94, 1.56, 34.25], [1.94, 10.1, 32.89], [0.01, 4.28, 32.58], [0.01, 1.25, 32.05], [0.01, 7.57, 30.85], [1.94, 4.67, 30.79], [0.01, 10.14, 30.07], [1.94, 2.1, 30.02], [1.94, 6.71, 28.83], [1.94, 9.75, 28.28], [0.01, 4.65, 28.04], [0.01, 6.98, 26.56]], "largest_force_eV_per_A": 0.029}, "run_times": ["structure search with the learned potential PET-MAD and D3 (76 atoms): 182 s on 16 vCPUs (AMD EPYC).", "r²SCAN+rVV10 potentials and edges of a bulk crystal in our DFT code, 2 runs (2 to 12 atoms): 12 to 13 s each on 16 vCPUs (AMD EPYC, Intel Xeon).", "HSE06 band edges of a bulk crystal in our DFT code, 2 runs (2 to 12 atoms): 4 to 47 s each on 16 vCPUs (AMD EPYC, Intel Xeon).", "r²SCAN+rVV10 relaxation of a slab in our DFT code, 3 runs (36 to 76 atoms): 22 to 157 s each on 16 vCPUs (AMD EPYC, Intel Xeon).", "r²SCAN+rVV10 single point of a slab in our DFT code, 3 runs (36 to 76 atoms): 20 to 127 s each on 16 vCPUs (AMD EPYC, Intel Xeon)."]}